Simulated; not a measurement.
{"title": "Diffusion of I through Ti₂N, as an interstitial", "series": ["I in conducting nitrides, between the sites", "Light impurities in Ti₂N, between the sites"], "method": "Plane-wave PAW DFT in VASP 6.6.1, in a neutral periodic cell of the ideal crystal, of fixed size, with no spin–orbit coupling. The supercells have no spin, though PBEsol tested the guest's main structures for a moment. The learned potentials PET-MAD-S 1.6 and PET-OMat-S 1.0 proposed structures and shaped the optimiser's steps, and give none of the values. r²SCAN relaxed them with quicker settings: a coarse 2×2×2 k-mesh, a smearing of 0.2 eV, a cutoff of 400 eV, and softer PAW datasets, some with fewer semicore shells. Those also gave the guest's force constants, by central differences with the host held still. Its final energies are single points at 500 eV, with the recommended or harder datasets, on a 5×5×5 mesh in the coarse mesh's density (Harris's energy), extrapolated from a smearing of 0.1 eV to none. For those each structure was given any symmetry that it had within 0.1 Å, and stretched to those datasets' lattice, which was relaxed at 800 eV. r²SCAN+rVV10, PBEsol and RPBE gave single points at those structures on the coarse mesh, stretched to each one's own lattice (for r²SCAN+rVV10 only to first order, by the pressure), and take r²SCAN's correction for the mesh and its force constants. Each relaxed its own gases and elements.", "search": "Between them the potentials found 41 forms and tried 174 paths. r²SCAN's runs on those that could matter numbered 67 for single points, 5 for relaxations and 5 for searches for saddles. Each new saddle that converged was followed down to its ends. Twenty random cases were searched again, harder and from another seed but with the same potentials. They gave no path that was over 0.02 eV (1%) lower. The guest may push out a host atom that stays near, but the crystal has no other defect. In a real film, grain boundaries are often much faster than the lattice.", "definitions": "A migration barrier is the highest saddle of the lowest path found on which the guest can travel without end in those directions, over its lowest form. Directions are on the conventional cell's three axes. The diffusivity is a lone interstitial's, from harmonic transition-state theory for each hop found, summed over the crystal's network of them. It counts only the guest's own vibrations, and leaves out the host's, tunnelling, recrossing, expansion, melting and changes of phase. The theory fails where a barrier is under a few kT, and an error of 0.1 eV is 0.75 decades at 400 °C. The activation energy and D₀ are those of the tangent to ln D against 1/kT. The permeability is the interstitials' steady flux times a film's thickness, with 1 bar of each named gas on one side and no guest on the other. It assumes a dilute solution, surfaces in equilibrium with the gases, and that no compound of the guest forms, so under a reactive gas it's only a coefficient, to be scaled down to the guest's real activity. A relaxation volume is the defect's swelling of the crystal at a fixed shape: the rise in the cell's pressure times its volume, over the bulk modulus for an even scaling of the perfect crystal. A free crystal's can differ much where the crystal is anisotropic or its atoms shift under pressure, and a small one even in sign. The strain energy is roughly what the even swelling would release, and hasn't been taken off.", "known_errors": "We found no sound measurement for this sort of guest and host, so these values are unchecked. In tests, a still finer mesh moved barriers by up to 0.04 eV (3%) in eight cases, harder datasets at 600 eV by up to 0.01 eV (1%) in six, and a self-consistent density by as much in five. The fine mesh's own correction can be 0.2 eV (about 10%), so the path that the coarse one chose may not be quite the lowest. The cell's size wasn't tested. Relaxation volumes come from the coarse mesh, and were up to 12% off for five interstitials, and probably about 20% for copper's vacancy, though one doubtful test gave 50%. A hop that seemed to lie well under the highest had only one single point, which can miss its top.", "doubts": ["Some of these results are doubtful; see the notes after them."], "host": {"name": "Ti₂N", "structure": "anti-rutile", "space_group": "P4_2/mnm (136)", "r²SCAN lattice constants, Å": [4.943, 4.943, 3.028], "r²SCAN bulk modulus, under a uniform stretch with no relaxation, GPa": 217, "supercell": "96 sites, about 12 Å or more from their images", "formation energy, eV per atom": {"r²SCAN": -1.45, "r²SCAN+rVV10": -1.51, "PBEsol": -1.47, "RPBE": -1.18}, "r²SCAN mean Bader charges, e": {"Ti": 1.01, "N": -2.02}}, "traps": "In r²SCAN, the N vacancy binds this guest by 1.20 eV. That vacancy isn't a plain one: with the guest a host atom leaves its site. In r²SCAN, the Ti vacancy binds this guest by 5.44 eV. That vacancy isn't a plain one: with the guest a host atom leaves its site. With vacancies in equilibrium, r²SCAN has at most about 10^-12 of the guests as interstitials at 400 °C. So a measured diffusivity would be that much lower, unless the guest moves faster with vacancies, which wasn't calculated. Such traps lower the effective diffusivity, but not the steady permeation by interstitials.", "values": {"migration barrier along [0 0 1], eV": {"static": {"r²SCAN": 0.53, "r²SCAN+rVV10": 0.53, "PBEsol": 0.48, "RPBE": 0.45}, "with zero-point energies": {"r²SCAN": 0.52, "r²SCAN+rVV10": 0.53, "PBEsol": 0.47, "RPBE": 0.44}}, "migration barrier in all three dimensions, eV": {"static": {"r²SCAN": 2.1, "r²SCAN+rVV10": 2.17, "PBEsol": 2.17, "RPBE": 1.89}, "with zero-point energies": {"r²SCAN": 2.09, "r²SCAN+rVV10": 2.16, "PBEsol": 2.16, "RPBE": 1.88}}, "agreement": "r²SCAN, r²SCAN+rVV10, PBEsol and RPBE put the lowest static barrier from 0.45 to 0.53 eV, a spread of 15% of r²SCAN's value.", "diffusivity in the fastest direction": {"direction, in r²SCAN at 400 °C": "along [0 0 1]", "log₁₀ D, with D in m²/s": {"100 °C": {"r²SCAN": -14.8, "r²SCAN+rVV10": -14.9, "PBEsol": -14.2, "RPBE": -13.7}, "400 °C": {"r²SCAN": -11.6, "r²SCAN+rVV10": -11.7, "PBEsol": -11.3, "RPBE": -11.0}, "800 °C": {"r²SCAN": -10.2, "r²SCAN+rVV10": -10.2, "PBEsol": -9.9, "RPBE": -9.8}}, "activation energy at 400 °C, eV": {"r²SCAN": 0.53, "r²SCAN+rVV10": 0.53, "PBEsol": 0.48, "RPBE": 0.45}, "log₁₀ D₀ at 400 °C, with D₀ in m²/s": {"r²SCAN": -7.7, "r²SCAN+rVV10": -7.7, "PBEsol": -7.7, "RPBE": -7.7}}, "diffusivity in the slowest direction": {"direction, in r²SCAN at 400 °C": "within the (0 0 1) plane", "log₁₀ D, with D in m²/s": {"100 °C": {"r²SCAN": -34.9, "r²SCAN+rVV10": -35.8, "PBEsol": -35.9, "RPBE": -32.1}, "400 °C": {"r²SCAN": -22.3, "r²SCAN+rVV10": -22.8, "PBEsol": -22.8, "RPBE": -20.8}, "800 °C": {"r²SCAN": -16.5, "r²SCAN+rVV10": -16.8, "PBEsol": -16.8, "RPBE": -15.6}}, "activation energy at 400 °C, eV": {"r²SCAN": 2.08, "r²SCAN+rVV10": 2.16, "PBEsol": 2.16, "RPBE": 1.87}, "log₁₀ D₀ at 400 °C, with D₀ in m²/s": {"r²SCAN": -6.7, "r²SCAN+rVV10": -6.7, "PBEsol": -6.7, "RPBE": -6.8}}, "log₁₀ of the permeability in the fastest direction, in atoms m⁻¹ s⁻¹": {"under I₂": {"100 °C": {"r²SCAN": -83.6, "r²SCAN+rVV10": -80.2, "PBEsol": -75.1, "RPBE": -84.0}, "400 °C": {"r²SCAN": -39.0, "r²SCAN+rVV10": -37.1, "PBEsol": -34.3, "RPBE": -39.3}, "800 °C": {"r²SCAN": -18.3, "r²SCAN+rVV10": -17.1, "PBEsol": -15.3, "RPBE": -18.4}}, "under HI and H₂": {"100 °C": {"r²SCAN": -85.3, "r²SCAN+rVV10": -81.7, "PBEsol": -76.9, "RPBE": -85.2}, "400 °C": {"r²SCAN": -40.2, "r²SCAN+rVV10": -38.2, "PBEsol": -35.5, "RPBE": -40.1}, "800 °C": {"r²SCAN": -19.2, "r²SCAN+rVV10": -17.9, "PBEsol": -16.2, "RPBE": -19.1}}}}, "the lowest form, in r²SCAN": {"form": "The guest lies 1.73 Å from the nearest site, which is one of Ti. Sites with no atom of their own within 0.7 Å: Ti (1.7 Å from the guest), N (2.2 Å from the guest). An atom of Ti (2.5 Å from the guest) lies off the sites, or shares one. An atom of N (3.3 Å from the guest) lies off the sites, or shares one.", "guest's nearest atoms' distances, Å": {"Ti": [2.41, 2.48, 2.5, 2.56, 2.68, 2.87, 2.97, 3.1], "N": [2.8, 2.82, 2.96]}, "guest's Bader charge, e": -0.97, "guest's Bader volume, Å³": 23.5, "quanta of the guest's vibrations, meV": [17, 25, 31], "relaxation volume, Å³": 22.0, "strain energy of the fixed cell, eV": 0.28, "atoms around the guest (x y z from it, Å)": "Ti -1.05 2.05 0.71; Ti -1.52 -1.59 -1.15; Ti 1.66 -1.75 0.65; Ti 2.04 1.23 -0.94; Ti -1.21 -1.17 2.09; N 0.41 -2.61 -0.92; N 0.33 2.64 -0.92; Ti -0.65 1.46 -2.38; N 2.90 0.04 0.59; Ti 1.82 1.05 2.09; Ti 1.33 -1.44 -2.40; N -2.16 -0.01 -2.44; N -2.13 -2.41 0.61; N 0.40 -2.53 2.10; N 0.35 2.56 2.14; Ti -3.17 1.02 -0.97"}, "the highest saddle for travel along [0 0 1], in r²SCAN": {"on a hop in which": "the guest moves 1.51 Å", "form": "The guest lies 1.78 Å from the nearest site, which is one of Ti.", "guest's nearest atoms' distances, Å": {"Ti": [2.41, 2.41, 2.56, 2.56, 2.56, 2.56], "N": [2.7, 2.7, 2.96, 2.96, 2.96, 2.96]}, "guest's Bader charge, e": -0.83, "guest's Bader volume, Å³": 22.0, "quanta of the guest's vibrations across the path, meV": [28, 34], "relaxation volume, Å³": 22.3, "strain energy of the fixed cell, eV": 0.28, "atoms around the guest (x y z from it, Å)": "Ti -1.46 1.92 0.00; Ti 1.46 -1.92 0.00; Ti -1.66 -1.16 -1.55; Ti 1.66 1.16 1.55; Ti -1.66 -1.16 1.55; Ti 1.66 1.16 -1.55; N -2.70 -0.02 0.00; N 2.70 0.02 0.00; N -0.04 2.54 -1.51; N 0.04 -2.54 1.51; N 0.04 -2.54 -1.51; N -0.04 2.54 1.51"}, "the highest saddle for travel in all three dimensions, in r²SCAN": {"on a hop in which": "an atom of N moves 2.49 Å", "form": "The guest lies 1.61 Å from the nearest site, which is one of Ti. Sites with no atom of their own within 0.7 Å: Ti (1.6 Å from the guest), N (2.2 Å from the guest). An atom of Ti (2.4 Å from the guest) lies off the sites, or shares one. An atom of N (3.2 Å from the guest) lies off the sites, or shares one.", "guest's nearest atoms' distances, Å": {"Ti": [2.39, 2.44, 2.49, 2.57, 2.7, 2.86, 2.98], "N": [2.68, 2.88, 3.0]}, "guest's Bader charge, e": -0.99, "guest's Bader volume, Å³": 23.5, "quanta of the guest's vibrations, meV": [18, 25, 32], "relaxation volume, Å³": 28.1, "strain energy of the fixed cell, eV": 0.45, "atoms around the guest (x y z from it, Å)": "Ti -0.69 2.11 0.90; Ti -1.56 -1.52 -1.11; Ti 1.68 -1.67 0.79; Ti 2.05 1.32 -0.81; N 0.41 -2.53 -0.79; Ti -1.05 -0.92 2.31; Ti -0.64 1.55 -2.31; N 0.38 2.74 -0.80; Ti 1.36 -1.37 -2.27; N 2.91 0.13 0.72; Ti 1.87 1.13 2.23; N -2.16 0.07 -2.36; N -2.50 1.96 0.61; N 0.41 -2.42 2.22; Ti -3.21 1.07 -0.88"}, "path": {"about": "These hops can be repeated without end, with any steps between forms that differ by under 0.35 Å, which are taken to have no barrier and aren't listed. Energies here are r²SCAN's with the quicker settings, which can be 0.1 eV or more off, over form A, which is the lowest. A form with no energy wasn't fully relaxed in DFT, and its shape may be a learned potential's. A is in none of these hops, so the barrier includes their forms' height over it, and reaching them from A may cost more.", "forms": {"A": {"energy, eV": 0.0, "form": "The guest lies 1.73 Å from the nearest site, which is one of Ti. Sites with no atom of their own within 0.7 Å: Ti (1.7 Å from the guest), N (2.2 Å from the guest). An atom of Ti (2.5 Å from the guest) lies off the sites, or shares one. An atom of N (3.3 Å from the guest) lies off the sites, or shares one.", "guest's nearest atoms' distances, Å": {"Ti": [2.41, 2.48, 2.5, 2.56, 2.68, 2.87, 2.97, 3.1], "N": [2.8, 2.82, 2.96]}}, "B": {"energy, eV": 0.19, "form": "The guest lies 1.93 Å from the nearest site, which is one of Ti.", "guest's nearest atoms' distances, Å": {"Ti": [2.45, 2.45, 2.45, 2.45, 2.86, 2.86, 2.86, 2.86], "N": [2.74, 2.74, 2.74, 2.74]}}}, "hops": [{"from": "B", "to": "B", "in which": "the guest moves 1.51 Å", "top, eV": 0.55}]}, "notes_on_the_results": {"doubts": ["This crystal has empty places, and in the lowest interstitial at least one of its atoms has left its own site, which may take a high barrier. The values assume that such an atom stays near, though it may go off altogether and leave the guest with a vacancy. By the quicker settings, the guest in the undisturbed crystal lies about 0.2 eV higher, and would have a higher solution energy, a stronger binding to vacancies and perhaps a lower barrier, by up to that much.", "The fixed cell holds 0.28 eV of strain with the lowest interstitial, and in a larger one its energy would probably be lower by half of that or more.", "The fixed cell holds 0.28 eV of strain with the highest saddle, and in a larger one its energy would probably be lower by half of that or more.", "The fixed cell holds 0.45 eV of strain with the highest saddle of a further direction, and in a larger one its energy would probably be lower by half of that or more.", "At a limiting saddle it's mostly the host's atoms that move, so its prefactor assumes a quantum of 20 meV for them."]}, "run_times": ["a perfect crystal, relaxed in r²SCAN in VASP, 3 runs (2 to 6 atoms): 251 to 733 s each on 32 vCPUs (AMD EPYC).", "a perfect crystal, relaxed in PBEsol in VASP, 2 runs (2 to 6 atoms): 151 to 274 s each on 32 vCPUs (AMD EPYC).", "a perfect crystal, relaxed in RPBE in VASP, 2 runs (2 to 6 atoms): 138 to 356 s each on 32 vCPUs (AMD EPYC).", "a perfect crystal, relaxed in r²SCAN+rVV10 in VASP, 2 runs (2 to 6 atoms): 262 to 599 s each on 32 vCPUs (AMD EPYC).", "a reference gas, relaxed in r²SCAN in VASP, with its vibrations, 4 runs (2 atoms): 191 to 381 s each on 16 vCPUs (AMD EPYC, Intel Xeon).", "a reference gas, relaxed in PBEsol in VASP, with its vibrations, 4 runs (2 atoms): 65 to 195 s each on 16 vCPUs (AMD EPYC).", "a reference gas, relaxed in RPBE in VASP, with its vibrations, 4 runs (2 atoms): 65 to 185 s each on 16 vCPUs (AMD EPYC).", "a reference gas, relaxed in r²SCAN+rVV10 in VASP, with its vibrations, 4 runs (2 atoms): 435 to 1,448 s each on 16 vCPUs (AMD EPYC, Intel Xeon).", "single points in r²SCAN and r²SCAN+rVV10 in VASP, with Bader charges by critic2, and r²SCAN's levels on the fine mesh, 6 runs (96 to 97 atoms): 4,994 to 13,134 s each on 32 vCPUs (AMD EPYC, Intel Xeon).", "a PBEsol single point in VASP, on the coarse mesh, 6 runs (96 to 97 atoms): 486 to 969 s each on 16 vCPUs (AMD EPYC).", "a RPBE single point in VASP, on the coarse mesh, 6 runs (96 to 97 atoms): 610 to 1,399 s each on 16 vCPUs (AMD EPYC, Intel Xeon).", "a search for forms and paths with the learned potential PET-MAD-S 1.6, which only proposes structures (97 atoms): 903 s on 8 vCPUs (Intel Xeon).", "a search for forms and paths with the learned potential PET-OMat-S 1.0, which only proposes structures (97 atoms): 1,121 s on 8 vCPUs (AMD EPYC).", "the choice of the next runs, with any further paths from the learned potential PET-MAD-S 1.6, 9 runs: 2 to 6 s each on 4 vCPUs (AMD EPYC, Intel Xeon).", "a r²SCAN single point in VASP, to screen a proposed structure, 67 runs (97 atoms): 486 to 1,353 s each on 16 vCPUs (AMD EPYC, Intel Xeon).", "a r²SCAN relaxation in VASP, with the guest's force constants, 5 runs (97 atoms): 1,897 to 5,097 s each on 32 vCPUs (AMD EPYC).", "a r²SCAN search for a saddle in VASP, with the guest's force constants and a descent to its ends, 5 runs (97 atoms): 2,946 to 7,082 s each on 32 vCPUs (AMD EPYC, Intel Xeon).", "PBEsol single points in VASP, with and without spin, 2 runs (97 atoms): 1,773 to 2,274 s each on 16 vCPUs (AMD EPYC)."]}